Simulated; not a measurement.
{"film": "amorphous In–Zn oxide (In:Zn = 1:3)", "defect": "an added N₂ molecule", "series": "N₂ molecules in amorphous In–Zn oxide (In:Zn = 1:3), from site to site", "method": "Plane-wave PAW DFT in our DFT code, at the one k-point (¼, ¼, ¼) and at the film's own fixed lattice. r²SCAN found the structures, with the middle of a smooth cutoff at 330 eV in the searches and then at 540 eV. HSE06, DD-PBE0 and HISS are single points at those structures, at 510 eV. DD-PBE0 has 1/ε∞ = 0.252 of exact exchange, by the film's calculated ε∞, and HISS is a double range-separated hybrid. An even number of electrons was relaxed without spin, and then tested for a lower magnetic state in r²SCAN, but not in the hybrids. \"HSE06, relaxed\" is no single point, but has each structure converged again in HSE06. At each charge DFT relaxed starting structures about the site. Where a first round of those gave a form of the wanted sort, with an even number of electrons, a learned potential proposed more. The lowest form of that sort was taken, which needn't be the lowest in the cell. Where hops were searched, it then settled, step by step, into any lower minimum that it reaches with its charge kept, either over less than 0.2 eV or, if that minimum is no hop away, by a way no higher than its lowest hop. The film wasn't annealed about it. Only whole, neutral N₂ was searched. The first starts lay within about 3.5 Å of the chosen O, and were followed wherever they relaxed to. No dispersion correction was added, which would lower a molecule's energy in the film. Its turning and rattling are treated as harmonic vibrations, which is crude in a wide void. A formation energy counts from the free molecule at rest. The edges are from a 2×2×2 mesh through Γ. Electrons that spread over more than a quarter of the atoms are the band's, and give no value. Atoms' charges and spins, lengths and harmonic wavenumbers are r²SCAN's, the last with all but the defect's own atoms held. A free energy adds the ideal gases, those atoms' modes and an O₂'s spin states, less the chosen O's three modes for each O of the film that those atoms include or replace, and no other change in the film's vibrations or edges. To see whether the glass itself had relaxed, each of r²SCAN's forms was undone and relaxed, which can miss a gain. A form one hop away wasn't, and may include one. It's the end of a hop that was recorded, and others may end lower. In, Ga and Zn count as bonded to O, F or N within 2.65, 2.35 and 2.5 Å, and to Cl within 0.35 more. Two anions are bonded within 2.1 Å, or 2.3 with Cl. A metal's count of O leaves out an added O₂. Its bond to O is broken or made if it passes that length by 0.15 Å on both sides. Coordinates are in Å from the middle of the defect's anions, or from the O that has most of a lone hole, as are a form's distances to the chosen site and to other forms. The film's change leaves out any atom that is added or taken out, with its bonds.", "film's_making": "The film is modelled by 7 cubic, periodic and stoichiometric cells of 153 atoms, with no surface and no hydrogen of their own. A learned potential cooled each from a melt, at 30 K/ps from 1,900 to 700 K, at no pressure. Most compositions were cooled more slowly, but those like this one then tend to crystallise. 3 more of this film's cells were dropped for beginning to crystallise. r²SCAN relaxed the cells to zero pressure, though a cube keeps a shear stress of about 1 GPa, and aged them: it put a vacancy (neutral, and +2) or a proton at each O, or a hydride beside each metal atom, relaxed, undid that and relaxed again, and kept any form that was over 0.04 eV lower with no O–O or metal–metal bond. A wider search can still find lower ones. A sputtered or ALD film isn't made so, and its structure may differ.", "known_errors": "At 30 sites of ten such defects in three compositions, r²SCAN's search was repeated with up to twice the starts and other random shakes. Of their 55 forms, 51 kept their energy within 0.05 eV. The other four differed by 0.3 to 0.5 eV (20 to 35% of r²SCAN's mean gap), two each way, so a search can miss a lower form. In cells four times as large, relaxed again in r²SCAN at the lower cutoff and with no new search, 55 formation energies moved by 0.13 eV, and 39 levels by 0.12 (root mean squares; both about 9% of that gap). Those of charged added O, of two holes and of two trapped electrons moved by up to 0.5. At the same structures, 16 r²SCAN levels differed in VASP by 0.04 eV, and 47 formation energies by 0.08 (root mean squares; 3 and 6% of that gap).", "lab_check": "No energy or level of this defect in an amorphous film was compared with a measurement, so those and their trends with composition are unchecked.", "cell": {"atoms": "In18 Zn54 O81", "side_Å": 12.42, "film's_density_g/cm³": 6.03}, "site": "cell 7, site 84, an O that was chosen beside its cell's widest void", "cell's_gap_eV": {"r²SCAN": 0.84, "HSE06": 1.93, "DD-PBE0": 2.64, "HISS": 2.81, "HSE06, relaxed": 1.99}, "charges": [{"charge": "0", "starting_structures": "27", "it_is": "an N₂ molecule", "bonds": ["N–N at 1.096 Å"], "its_anions": [{"atom": "N", "its_metals_(and_how_many_O_each_has)": "Zn at 2.50 Å (4 O)", "Bader_charge_e": -0.05}, {"atom": "N", "its_metals_(and_how_many_O_each_has)": "none", "Bader_charge_e": -0.08}], "from_the_chosen_site_Å": 2.58, "film's_change": {"furthest_move": "O by 0.57 Å", "move_over_0.5_Å": "1 O"}, "atoms_within_3.5_Å_xyz": "N -0.15 -0.24 -0.47; N 0.15 0.24 0.47; O -2.51 -1.11 0.08; O 1.64 1.20 -1.86; Zn 1.74 2.25 -0.01; O 1.91 -1.93 -0.92; O 0.02 2.84 0.54; O 0.91 -1.46 2.36; Zn -2.27 -0.67 -1.72; Zn 1.18 -2.60 0.73; Zn -0.58 2.06 2.21; Zn 2.08 0.07 2.27; O -1.89 1.25 -2.17; Zn -0.08 1.87 -2.52; Zn -0.96 -1.27 2.79; O -1.72 0.52 2.66; Zn 0.38 -2.53 -1.96; Zn 2.19 -0.58 -2.38; O 3.09 1.02 0.75; O -0.35 -3.37 -0.17; Zn -3.14 0.12 1.38", "its_own_atoms'_wavenumbers_cm⁻¹": [2352, 274, 237, 204, 185, 171], "formation_energy_eV": {"r²SCAN": 1.03, "HSE06": 1.43, "DD-PBE0": 1.41, "HISS": 1.23, "HSE06, relaxed": 1.43}, "to_add_for_a_free_energy_eV": {"against": "1 bar of N₂", "100 °C": 0.62}}], "note_on_the_runs": "A run of rough relaxations has up to four, with the time of all and the steps of the longest.", "run_times": ["rough r²SCAN relaxations of a search, in our DFT code, 8 runs (153 to 155 atoms): 72 to 692 s each on 4 vCPUs (AMD EPYC, Intel Xeon).", "relaxations with a learned potential, and not DFT (155 atoms): 7 s on one shared H100.", "r²SCAN relaxation and single point, in our DFT code (155 atoms): 236 s on 8 vCPUs (Intel Xeon).", "single points in HSE06, DD-PBE0, HISS, with the search for lower states, in our DFT code (155 atoms): 53 s on one H100.", "HSE06 relaxation and single point, in our DFT code (155 atoms): 24 s on one H100.", "r²SCAN force constants by finite differences, in our DFT code, 2 runs (153 to 155 atoms): 386 to 1,120 s each on 8 vCPUs (Intel Xeon).", "the molecule N₂ in each method, with its modes, in our DFT code (2 atoms): 166 s on 8 vCPUs (AMD EPYC).", "rough r²SCAN relaxations of a search, in our DFT code (153 atoms): 7 s on one H200.", "r²SCAN relaxation and single point, in our DFT code (153 atoms): 12 s on one H200.", "single points in HSE06, DD-PBE0, HISS, with the search for lower states, in our DFT code (153 atoms): 45 s on one H200.", "HSE06 relaxation and single point, in our DFT code (153 atoms): 32 s on one H200.", "single points in r²SCAN, HSE06, DD-PBE0, HISS, with the search for lower states, in our DFT code (153 atoms): 113 s on one H200.", "single points in HSE06, with the search for lower states, in our DFT code (153 atoms): 38 s on one H200."]}